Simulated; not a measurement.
{"series": "The (100) films of Ir (fcc), with N on the upper face", "what_changes": "the thickness", "about": "These values are gathered from the members' own records, and the series may have further members that aren't given here. A pair of members is compared in the methods that have both. The methods disagree on it if two put it in opposite orders, each by more than any stated margin, and it's otherwise too close to tell if one is within that margin. Signs are counted likewise. A percentage is null where the mean size is within the margin. Agreement between methods doesn't show that they're right.", "quantities": [{"quantity": "the ballistic conductance per area along [011], in 1/(fΩ m²)", "methods_and_checks": ["Plane-wave DFT in VASP, for perfect, free-standing cuts through the crystal, relaxed in r²SCAN, and scaled to each other method's lattice. The cover has one atom in every 2 repeats of the bare film, or 6.7 per nm². It's perfectly ordered, so it changes the bands but scatters nothing. Its atoms lie 3.9 Å apart, in rows that are 3.9 Å apart and run at 45° to [011] and 0° to [001]. PBEsol+SOC has spin–orbit coupling. Sizes are nominal. The ballistic conductance counts the open channels at 300 K, and isn't a resistivity. It hasn't been checked against measurements."], "members": [{"member": "0.77 nm, of Ir8N", "r²SCAN": 1.18, "PBEsol": 1.21, "RPBE": 1.17, "PBEsol+SOC": 1.22}, {"member": "1.16 nm, of Ir12N", "note": "In r²SCAN the cover is unstable to its molecules at this coverage.", "r²SCAN": 1.21, "PBEsol": 1.28, "RPBE": 1.23, "PBEsol+SOC": 1.14}], "agreement": {"margin": 0.06, "all methods": {"on_each_member's_sign": {"agree": 2, "disagree": 0}, "on_each_pair's_order": {"agree": 0, "disagree": 1}}, "PBEsol against r²SCAN": {"on_each_member's_sign": {"agree": 2, "disagree": 0}, "on_each_pair's_order": {"agree": 0, "disagree": 0, "too_close_to_tell": 1}, "mean_difference": 0.05, "mean_absolute_difference_as_percent_of_the_mean_size": 4.2, "mean_absolute_difference_in_changes_between_members_as_percent_of_their_mean_size": null}, "RPBE against r²SCAN": {"on_each_member's_sign": {"agree": 2, "disagree": 0}, "on_each_pair's_order": {"agree": 0, "disagree": 0, "too_close_to_tell": 1}, "mean_difference": 0.005, "mean_absolute_difference_as_percent_of_the_mean_size": 1.3, "mean_absolute_difference_in_changes_between_members_as_percent_of_their_mean_size": null}, "PBEsol+SOC against r²SCAN": {"on_each_member's_sign": {"agree": 2, "disagree": 0}, "on_each_pair's_order": {"agree": 0, "disagree": 0, "too_close_to_tell": 1}, "mean_difference": -0.015, "mean_absolute_difference_as_percent_of_the_mean_size": 4.6, "mean_absolute_difference_in_changes_between_members_as_percent_of_their_mean_size": null}}}, {"quantity": "the ballistic conductance per area along [001], in 1/(fΩ m²)", "methods_and_checks": ["Plane-wave DFT in VASP, for perfect, free-standing cuts through the crystal, relaxed in r²SCAN, and scaled to each other method's lattice. The cover has one atom in every 2 repeats of the bare film, or 6.7 per nm². It's perfectly ordered, so it changes the bands but scatters nothing. Its atoms lie 3.9 Å apart, in rows that are 3.9 Å apart and run at 45° to [011] and 0° to [001]. PBEsol+SOC has spin–orbit coupling. Sizes are nominal. The ballistic conductance counts the open channels at 300 K, and isn't a resistivity. It hasn't been checked against measurements."], "members": [{"member": "0.77 nm, of Ir8N", "r²SCAN": 1.31, "PBEsol": 1.33, "RPBE": 1.3, "PBEsol+SOC": 1.26}, {"member": "1.16 nm, of Ir12N", "note": "In r²SCAN the cover is unstable to its molecules at this coverage.", "r²SCAN": 1.31, "PBEsol": 1.36, "RPBE": 1.31, "PBEsol+SOC": 1.19}], "agreement": {"margin": 0.06, "all methods": {"on_each_member's_sign": {"agree": 2, "disagree": 0}, "on_each_pair's_order": {"agree": 0, "disagree": 0, "too_close_to_tell": 1}}, "PBEsol against r²SCAN": {"on_each_member's_sign": {"agree": 2, "disagree": 0}, "on_each_pair's_order": {"agree": 0, "disagree": 0, "too_close_to_tell": 1}, "mean_difference": 0.035, "mean_absolute_difference_as_percent_of_the_mean_size": 2.7, "mean_absolute_difference_in_changes_between_members_as_percent_of_their_mean_size": null}, "RPBE against r²SCAN": {"on_each_member's_sign": {"agree": 2, "disagree": 0}, "on_each_pair's_order": {"agree": 0, "disagree": 0, "too_close_to_tell": 1}, "mean_difference": -0.005, "mean_absolute_difference_as_percent_of_the_mean_size": 0.4, "mean_absolute_difference_in_changes_between_members_as_percent_of_their_mean_size": null}, "PBEsol+SOC against r²SCAN": {"on_each_member's_sign": {"agree": 2, "disagree": 0}, "on_each_pair's_order": {"agree": 0, "disagree": 0, "too_close_to_tell": 1}, "mean_difference": -0.085, "mean_absolute_difference_as_percent_of_the_mean_size": 6.5, "mean_absolute_difference_in_changes_between_members_as_percent_of_their_mean_size": null}}}, {"quantity": "the adsorption energy over half a molecule, in eV", "methods_and_checks": ["Plane-wave DFT in VASP, for perfect, free-standing cuts through the crystal, relaxed in r²SCAN, and scaled to each other method's lattice. The cover has one atom in every 2 repeats of the bare film, or 6.7 per nm². It's perfectly ordered, so it changes the bands but scatters nothing. Its atoms lie 3.9 Å apart, in rows that are 3.9 Å apart and run at 45° to [011] and 0° to [001]. PBEsol+SOC has spin–orbit coupling. Sizes are nominal. The ballistic conductance counts the open channels at 300 K, and isn't a resistivity. It hasn't been checked against measurements."], "members": [{"member": "0.77 nm, of Ir8N", "r²SCAN": -0.15, "PBEsol": -0.42, "RPBE": 0.23}, {"member": "1.16 nm, of Ir12N", "note": "In r²SCAN the cover is unstable to its molecules at this coverage.", "r²SCAN": 0.06, "PBEsol": -0.22, "RPBE": 0.43}], "agreement": {"margin": 0.03, "all methods": {"on_each_member's_sign": {"agree": 0, "disagree": 2}, "on_each_pair's_order": {"agree": 1, "disagree": 0}}, "PBEsol against r²SCAN": {"on_each_member's_sign": {"agree": 1, "disagree": 1}, "on_each_pair's_order": {"agree": 1, "disagree": 0}, "mean_difference": -0.275, "mean_absolute_difference_as_percent_of_the_mean_size": 261.9, "mean_absolute_difference_in_changes_between_members_as_percent_of_their_mean_size": 4.8}, "RPBE against r²SCAN": {"on_each_member's_sign": {"agree": 1, "disagree": 1}, "on_each_pair's_order": {"agree": 1, "disagree": 0}, "mean_difference": 0.375, "mean_absolute_difference_as_percent_of_the_mean_size": 357.1, "mean_absolute_difference_in_changes_between_members_as_percent_of_their_mean_size": 4.8}}}]}